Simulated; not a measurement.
{"property": "cleavage", "host": "LiTaO3", "plane": [1, 0, 4], "method": "r²SCAN in VASP 6.6.1 (a patched build), with plane waves and PAW.", "no_result": "The electrons didn't converge.", "run_times": ["r²SCAN relaxation of the crystal, in VASP (10 atoms): 512 s on 32 vCPUs (AMD EPYC).", "a search of cuts and their faces on the learned potential PET-MAD, 2 runs (60 atoms): 1,174 to 1,486 s each on 16 vCPUs (AMD EPYC).", "a relaxation, in VASP, with no result: 11,768 s on 32 vCPUs (AMD EPYC).", "r²SCAN relaxation of a slab, in VASP, 10 runs (60 atoms): 4,018 to 14,187 s each on 32 vCPUs (AMD EPYC, Intel Xeon).", "r²SCAN relaxation of a slab, from a shake, in VASP (60 atoms): 5,110 s on 32 vCPUs (Intel Xeon).", "a single point, in VASP, with no result, 2 runs: 17,253 to 24,219 s each on 32 vCPUs (AMD EPYC, Intel Xeon).", "r²SCAN single point of a slab, in VASP, 4 runs (60 atoms): 1,007 to 5,913 s each on 32 vCPUs (AMD EPYC).", "r²SCAN single point of the closed cell, in VASP (60 atoms): 293 s on 32 vCPUs (AMD EPYC).", "r²SCAN phonons and stiffness of the unstrained crystal, in VASP (20 atoms): 1,441 s on 32 vCPUs (AMD EPYC)."]}